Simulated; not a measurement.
{"material": "P6₃mc InN(11-20) on P4₂/mnm GeO₂(110)", "family": "junctions of semiconductors and insulators", "design": {"substrate": "GeO2", "film": "InN", "fit": 1}, "method": "One abrupt interface between two stoichiometric slabs in vacuum, at 0 K, with the film strained to the substrate. Indices are on the axes of each space group's standard setting. Each crystal was relaxed beforehand in r²SCAN+rVV10 in VASP. The learned potential PET-MAD ranked its faces and endings, and with D3 chose the arrangement, and but for magnetic metals and some other magnets set the film's thinning and inner displacements and each slab's far face, which DFT holds as they are. r²SCAN+rVV10 in our DFT code (PAW, 480 eV, dipole correction) relaxed up to 6 Å on each side of the interface, and the same atoms of each slab alone, for up to three pairs of endings. The values are those of the pair with the highest work of separation less the cost of its two cuts, which is the potential's less what the bare slabs gain in DFT. Band edges are those of the unstrained bulk crystals in HSE06, plus any spin–orbit shift from r²SCAN in VASP, lined up by the atoms' potentials in each slab's middle, and followed to the interface along any field there.", "check_against_measurements": {"summary": "The valence offsets were compared with published measurements on 103 pairs, whatever face was measured, and the conduction offsets on 40, many of them derived from measured gaps. They were 0.91 and 0.93 eV off (root mean square). Half of the valence offsets were within 0.38 eV, but 19 missed by over 1 eV, and the worst by 3.9 eV. Sorted afterwards, those with a face that is said to be made neutral by a partly filled plane, or with a warning of a field, did no better than predicting no change, and those with a gap of over 6 eV were about 1.2 eV off. The work and the dipole are unchecked. About a fifth of the library was added after this comparison: most of its magnets, ordered alloys and semimetals, every crystal of over 24 atoms, and those with Pr, Nd or a noble gas.", "properties": {"valence offset": {"bar": "missed, with a mean error in a change of 0.92 eV, against a bar of 0.35 and 1.76 for predicting no change", "least_change_taken_as_resolved": "0.95 eV"}, "conduction offset": {"bar": "missed, with a mean error in a change of 0.70 eV, against a bar of 0.35 and 1.42 for predicting no change", "least_change_taken_as_resolved": "0.95 eV"}}}, "warnings": ["Nothing tests how far the two crystals would react in time, or whether this interface could be grown. Other faces, endings or oxygen contents can give very different values."], "caution": "Some of these results are doubtful; see the notes after them.", "substrate": {"formula": "GeO2", "space_group": "P4_2/mnm", "lattice_lengths_A": [4.4, 4.4, 2.875], "face": "(110)", "cells_in_the_ending": 1, "outer_planes_before_relaxing": "O, Ge₂O₂ at 1.2 Å, O at 2.4 Å", "on_the_relaxed_bare_face": "each element's outermost atom lies at a depth of 0.0 Å for O and 1.1 Å for Ge", "hse06_gap_eV": 3.75, "r2scan_rvv10_gap_without_spin_orbit_coupling_eV": 2.51, "spin_orbit_coupling_included": true, "bare_ionisation_energy_eV": 9.32, "bare_electron_affinity_eV": 5.57}, "film": {"formula": "InN", "space_group": "P6_3mc", "lattice_lengths_A": [3.54, 3.54, 5.723], "face": "(11-20)", "cells_in_the_ending": 1, "outer_planes_before_relaxing": "In₂N₂, In₂N₂ at 1.8 Å", "on_the_relaxed_bare_face": "each element's outermost atom lies at a depth of 0.0 Å for N and 0.2 Å for In", "note": "The lattice lengths are the unstrained crystal's, and the bare levels the strained film's.", "hse06_gap_eV": 0.68, "r2scan_rvv10_gap_without_spin_orbit_coupling_eV": 0.04, "spin_orbit_coupling_included": true, "bare_ionisation_energy_eV": 5.98, "bare_electron_affinity_eV": 5.3}, "fit": "1 cell of InN(11-20) on 2 of GeO₂(110), with [0001] along [001], in 35.8 Å² and 124 atoms; the film is strained by +1.5% and +0.5% in the plane and −0.8% along its normal", "values": {"valence_offset_eV": 1.31, "conduction_offset_eV": -1.76, "work_of_separation_J_per_m2": 1.29, "shortest_distance_across_A": 2.09, "interface_dipole_eV": -2.02, "alignment": "straddling (type I), with the lower conduction edge in InN and the higher valence edge in InN"}, "standard_errors": {}, "definitions": {"valence_offset_eV": "The film's valence edge less the substrate's.", "conduction_offset_eV": "The film's conduction edge less the substrate's.", "work_of_separation_J_per_m2": "The energy to part the interface into two relaxed slabs, with the film still strained.", "shortest_distance_across_A": "The shortest distance between an atom of the substrate and one of the film.", "interface_dipole_eV": "How far joining raises the film's levels against the substrate's, from where a common vacuum level puts them."}, "search": ["the learned potential PET-MAD, with D3's dispersion, relaxed 32 placings, and has a work of separation of 1.06 J/m² for this one", "GeO₂ ends, before relaxing and in one cell of its face, in O, Ge₂O₂ at 1.2 Å, O at 2.4 Å", "InN ends, before relaxing and in one cell of its face, in In₂N₂, In₂N₂ at 1.8 Å"], "other_endings": [], "bonding": "shortest distance across 2.09 Å (N–Ge, the film's atom first); contacts within 1.17 times their covalent radii and 0.7 Å of both atoms' shortest: N–Ge 5.6 per nm² at 2.09 Å, In–O 5.6 per nm² at 2.27 Å", "structure": {"cell_A": [[5.751, 0.0, 0.0], [0.0, 6.222, 0.0], [0.0, 0.0, 53.76]], "symbols": "O Ge Ge O O O O Ge Ge O O O O Ge Ge O O O O Ge Ge O O O O Ge Ge O O O O Ge Ge O O O O Ge Ge O O O O Ge Ge O O O O Ge Ge O O O O Ge Ge O O O O Ge Ge O O O O Ge Ge O O O In In N N In In N N In In N N In In N N In In N N In In N N In In N N In In N N In In N N In In N N In In N N In In N N In In N N", "substrate_atoms": 72, "positions_from_the_learned_potential_A": [[5.75, 0.0, 6.89], [5.75, 3.11, 8.27], [1.44, 6.22, 7.96], [1.44, 1.96, 7.99], [1.44, 4.26, 7.98], [0.0, 6.22, 9.33], [5.75, 3.11, 10.07], [5.75, 6.22, 11.2], [1.44, 3.11, 11.31], [1.44, 5.0, 11.26], [1.44, 1.22, 11.26], [0.0, 3.11, 12.47], [0.0, 0.0, 13.16], [0.0, 3.11, 14.37], [1.44, 0.0, 14.37], [1.44, 1.9, 14.37], [1.44, 4.32, 14.37], [0.0, 0.0, 15.58], [0.0, 3.11, 16.27], [0.0, 0.0, 17.48], [1.44, 3.11, 17.48], [1.44, 5.01, 17.48], [1.44, 1.21, 17.48], [0.0, 3.11, 18.69], [0.0, 0.0, 19.38], [5.75, 3.1, 20.56], [1.44, 6.22, 20.59], [1.45, 1.9, 20.58], [1.42, 4.32, 20.59], [0.0, 0.05, 21.82], [5.74, 3.03, 22.46], [0.03, 0.19, 23.75], [1.4, 3.18, 23.66], [1.35, 5.04, 23.68], [1.54, 1.24, 23.7], [5.69, 3.17, 24.88], [2.87, 0.0, 6.89], [2.87, 3.11, 8.27], [4.31, 6.22, 7.96], [4.31, 1.96, 7.99], [4.31, 4.26, 7.98], [2.88, 6.22, 9.33], [2.87, 3.11, 10.07], [2.87, 6.22, 11.2], [4.31, 3.11, 11.31], [4.31, 5.0, 11.26], [4.31, 1.22, 11.26], [2.88, 3.11, 12.47], [2.88, 0.0, 13.16], [2.88, 3.11, 14.37], [4.31, 0.0, 14.37], [4.31, 1.9, 14.37], [4.31, 4.32, 14.37], [2.88, 0.0, 15.58], [2.88, 3.11, 16.27], [2.88, 0.0, 17.48], [4.31, 3.11, 17.48], [4.31, 5.01, 17.48], [4.31, 1.21, 17.48], [2.88, 3.11, 18.69], [2.88, 0.0, 19.38], [2.87, 3.13, 20.56], [4.31, 6.22, 20.59], [4.3, 1.9, 20.59], [4.33, 4.32, 20.58], [2.88, 6.17, 21.82], [2.86, 3.2, 22.46], [2.9, 6.03, 23.74], [4.28, 3.05, 23.65], [4.41, 4.99, 23.7], [4.22, 1.18, 23.68], [2.81, 3.06, 24.88], [4.95, 5.4, 46.62], [2.07, 0.82, 46.62], [2.92, 5.16, 46.87], [0.04, 1.06, 46.87], [5.08, 2.11, 45.15], [2.2, 4.11, 45.15], [2.91, 2.08, 45.1], [0.03, 4.14, 45.1], [5.07, 5.2, 43.32], [2.2, 1.02, 43.32], [2.89, 5.19, 43.36], [0.02, 1.04, 43.36], [5.08, 2.08, 41.6], [2.2, 4.14, 41.6], [2.9, 2.09, 41.6], [0.03, 4.14, 41.6], [5.08, 5.19, 39.84], [2.2, 1.03, 39.84], [2.9, 5.2, 39.84], [0.03, 1.03, 39.84], [5.08, 2.08, 38.09], [2.2, 4.14, 38.09], [2.9, 2.09, 38.09], [0.03, 4.14, 38.09], [5.08, 5.19, 36.33], [2.2, 1.03, 36.33], [2.9, 5.2, 36.33], [0.03, 1.03, 36.33], [5.08, 2.08, 34.58], [2.2, 4.14, 34.57], [2.9, 2.09, 34.57], [0.03, 4.14, 34.58], [5.08, 5.19, 32.82], [2.2, 1.03, 32.82], [2.9, 5.2, 32.82], [0.03, 1.03, 32.82], [5.08, 2.08, 31.06], [2.2, 4.14, 31.06], [2.9, 2.09, 31.06], [0.03, 4.14, 31.06], [5.04, 5.15, 29.35], [2.16, 1.07, 29.35], [2.87, 5.25, 29.28], [5.74, 0.98, 29.28], [5.01, 1.9, 27.44], [2.14, 4.33, 27.44], [2.9, 2.3, 27.73], [0.03, 3.92, 27.73], [4.93, 4.92, 26.11], [2.05, 1.3, 26.11], [2.96, 5.67, 25.81], [0.09, 0.55, 25.81]], "relaxed_positions_A": [[5.75, 0.0, 6.89], [5.75, 3.11, 8.27], [1.44, 6.22, 7.96], [1.44, 1.96, 7.99], [1.44, 4.26, 7.98], [0.0, 6.22, 9.33], [5.75, 3.11, 10.07], [5.75, 6.22, 11.2], [1.44, 3.11, 11.31], [1.44, 5.0, 11.26], [1.44, 1.22, 11.26], [0.0, 3.11, 12.47], [0.0, 0.0, 13.16], [0.0, 3.11, 14.37], [1.44, 0.0, 14.37], [1.44, 1.9, 14.37], [1.44, 4.32, 14.37], [0.0, 0.0, 15.58], [0.0, 3.11, 16.27], [0.0, 0.0, 17.48], [1.44, 3.11, 17.48], [1.44, 5.01, 17.48], [1.44, 1.21, 17.48], [0.0, 3.11, 18.69], [0.0, 0.0, 19.38], [5.75, 3.1, 20.57], [1.44, 6.22, 20.6], [1.45, 1.9, 20.58], [1.42, 4.32, 20.58], [0.0, 0.05, 21.82], [5.74, 3.03, 22.45], [0.03, 0.18, 23.75], [1.41, 3.18, 23.66], [1.36, 5.03, 23.67], [1.54, 1.23, 23.69], [5.7, 3.17, 24.88], [2.87, 0.0, 6.89], [2.87, 3.11, 8.27], [4.31, 6.22, 7.96], [4.31, 1.96, 7.99], [4.31, 4.26, 7.98], [2.88, 6.22, 9.33], [2.87, 3.11, 10.07], [2.87, 6.22, 11.2], [4.31, 3.11, 11.31], [4.31, 5.0, 11.26], [4.31, 1.22, 11.26], [2.88, 3.11, 12.47], [2.88, 0.0, 13.16], [2.88, 3.11, 14.37], [4.31, 0.0, 14.37], [4.31, 1.9, 14.37], [4.31, 4.32, 14.37], [2.88, 0.0, 15.58], [2.88, 3.11, 16.27], [2.88, 0.0, 17.48], [4.31, 3.11, 17.48], [4.31, 5.01, 17.48], [4.31, 1.21, 17.48], [2.88, 3.11, 18.69], [2.88, 0.0, 19.38], [2.88, 3.13, 20.57], [4.31, 6.22, 20.6], [4.3, 1.9, 20.58], [4.33, 4.32, 20.58], [2.88, 6.17, 21.82], [2.87, 3.19, 22.46], [2.9, 6.04, 23.75], [4.29, 3.04, 23.66], [4.41, 4.99, 23.69], [4.23, 1.18, 23.67], [2.82, 3.05, 24.88], [4.94, 5.4, 46.63], [2.07, 0.82, 46.63], [2.92, 5.16, 46.88], [0.04, 1.06, 46.87], [5.07, 2.11, 45.15], [2.2, 4.11, 45.16], [2.9, 2.08, 45.11], [0.03, 4.14, 45.11], [5.07, 5.2, 43.33], [2.19, 1.02, 43.33], [2.89, 5.19, 43.37], [0.01, 1.04, 43.37], [5.08, 2.08, 41.6], [2.2, 4.14, 41.6], [2.9, 2.09, 41.6], [0.02, 4.14, 41.6], [5.08, 5.19, 39.85], [2.2, 1.03, 39.85], [2.9, 5.2, 39.85], [0.02, 1.02, 39.85], [5.08, 2.08, 38.09], [2.2, 4.14, 38.09], [2.9, 2.09, 38.09], [0.02, 4.14, 38.09], [5.08, 5.19, 36.34], [2.2, 1.03, 36.34], [2.9, 5.2, 36.34], [0.02, 1.02, 36.34], [5.08, 2.08, 34.58], [2.2, 4.14, 34.58], [2.9, 2.09, 34.58], [0.02, 4.14, 34.58], [5.08, 5.19, 32.83], [2.2, 1.03, 32.83], [2.9, 5.2, 32.83], [0.02, 1.02, 32.83], [5.08, 2.08, 31.07], [2.2, 4.14, 31.07], [2.9, 2.09, 31.07], [0.02, 4.14, 31.07], [5.04, 5.15, 29.35], [2.16, 1.07, 29.35], [2.86, 5.25, 29.29], [5.74, 0.98, 29.29], [5.01, 1.9, 27.44], [2.13, 4.32, 27.44], [2.91, 2.3, 27.73], [0.03, 3.92, 27.73], [4.91, 4.92, 26.11], [2.04, 1.31, 26.11], [2.95, 5.67, 25.8], [0.08, 0.55, 25.8]], "largest_force_eV_per_A": 0.078}, "notes_on_the_results": {"warnings": ["r²SCAN all but closes InN's gap, so its edges are less sure."]}, "run_times": ["structure search with the learned potential PET-MAD and D3 (124 atoms): 504 s on 16 vCPUs (AMD EPYC).", "r²SCAN+rVV10 potentials and edges of a bulk crystal in our DFT code, 2 runs (4 to 6 atoms): 4 s each on 16 vCPUs (AMD EPYC).", "HSE06 band edges of a bulk crystal in our DFT code, 2 runs (4 to 6 atoms): 5 to 6 s each on 16 vCPUs (AMD EPYC).", "r²SCAN+rVV10 relaxation of a slab in our DFT code, 3 runs (52 to 124 atoms): 90 to 619 s each on 16 vCPUs (Intel Xeon).", "r²SCAN+rVV10 single point of a slab in our DFT code, 3 runs (52 to 124 atoms): 26 to 127 s each on 16 vCPUs (AMD EPYC)."]}